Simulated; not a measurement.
{"subject": "Segregation of Ru to the Σ9 (114)[1-10] symmetric tilt boundary of W (bcc)", "series": ["Guests at the Σ9 (114)[1-10] symmetric tilt boundary of W (bcc), in which the guest changes", "Ru at the grain boundaries of W (bcc), in which the boundary changes", "Ru at the Σ9 (114)[1-10] symmetric tilt boundary of bcc metals, in which the host changes"], "method": "Plane-wave PAW r²SCAN, at a cutoff of 450 eV, with no spin–orbit coupling, zero-point energy or entropy. The periodic cell has 136 sites and one guest for every 0.85 nm² of the boundary, 9.0 Å from its images. Its size is fixed, and its second boundary, whose atoms are held, is 13.0 Å away. The learned potential PET-MAD proposed forms at the boundary from 25 starts. r²SCAN relaxed 7 of those forms, mostly the likeliest to be lowest. The perfect crystal, in a cell of 128 sites, was searched likewise. The starts had the guest both on sites and in holes, and an atom that it replaces goes to the perfect crystal. A guest beside a vacancy wasn't tried, and a large one may lie lower there. Relaxations ran to 0.015 eV/Å, looser than the program's default, on 4 k-points with a Gaussian smearing of 0.25 eV. Each energy is a single point on 24 k-points, at a smearing of 0.15 eV, with a search for lower electronic states, extrapolated to no smearing. In those the program solves a few k-points and interpolates to the rest, which isn't its default, and the search's trials take a coarser mesh. The other cells' meshes are about as dense. The other methods are such single points on r²SCAN's lowest structures, scaled to their own volume of W: PBEsol (360 eV, lengths × 0.9952) and RPBE (360 eV, lengths × 1.0091). Neighbours are an element's atoms up to 1.25 times as far as its nearest. A segregation energy is a form's energy less that of the guest's lowest form in the perfect crystal, so a negative one means that the boundary binds it. Whether the guest would dissolve or precipitate isn't tested.", "known_errors": "In our tests on 14 cases in metals, twice the area moved the lowest segregation energy by 0.04 eV on average (6% of the mean size, and at most 0.20 eV), and the change in the work of separation by 0.05 eV on average (5% of the mean size, and at most 0.39 eV). Harder searches on other potentials found a form over 0.05 eV lower, in the bulk or at the boundary, in none of 40 random cases, and on the faces in 1 of 40.", "lab_check": "This sort missed its lab check, of segregation energies in metals. Differences between guests' enthalpies in one metal were off by 0.43 eV, or 139% of their measured size. The median of three of our higher-energy boundaries stood for a polycrystal. Ours is the lowest site's energy at 0 K, while a measurement is made hot, and averages over many sites.", "clean_boundary": {"method": "r²SCAN", "crystal": "bcc", "sigma": 9, "disorientation_deg": 38.94, "energy_J_m2": 2.654, "excess_volume_A": 0.35, "work_of_separation_J_m2": 5.47, "roomiest_hole_radius_A": 2.22, "roomiest_hole_radius_in_the_bulk_A": 1.77, "repeat_in_coincidence_cells": 1, "found_by": "A search of 4,197 trials on interatomic potentials, ranked by the learned PET-MAD, varied the grains' slide, the boundary's number of atoms and its repeat, at the crystal's composition. r²SCAN relaxed the lowest candidates, and this is the lowest of those that ended soundly, or the simplest that ties with it."}, "in_the_perfect_crystal": [{"form": "in place of W", "r²SCAN": {"site_without_the_guest": {"neighbours": "14 W at a mean 2.92 Å", "Voronoi_volume_A3": 15.9}, "guest_to_neighbours_A": {"W": [2.75, 2.75, 2.75, 2.75, 2.75, 2.75, 2.75, 2.76, 3.14, 3.14, 3.14, 3.14, 3.15, 3.15]}, "guest_Voronoi_volume_A3": 16.0, "largest_move_of_the_host_A": 0.02, "guest_Bader_charge_e": -0.75}}], "at_the_boundary": [{"form": "in place of W, on the plane (the tightest site)", "such_places_per_nm2": 4.69, "r²SCAN": {"site_without_the_guest": {"neighbours": "11 W at a mean 2.80 Å", "Voronoi_volume_A3": 15.6}, "guest_to_neighbours_A": {"W": [2.53, 2.57, 2.67, 2.67, 2.67, 2.67, 2.68, 2.97, 2.98, 3.04, 3.04]}, "guest_Voronoi_volume_A3": 15.1, "largest_move_of_the_host_A": 0.08, "guest_Bader_charge_e": -1.03, "segregation_energy_eV": -1.51}}, {"form": "in place of W, 1.3 Å from the plane", "such_places_per_nm2": 4.69, "r²SCAN": {"site_without_the_guest": {"neighbours": "11 W at a mean 2.87 Å", "Voronoi_volume_A3": 16.9}, "guest_to_neighbours_A": {"W": [2.62, 2.64, 2.67, 2.68, 2.69, 2.69, 2.73, 3.06, 3.15, 3.18, 3.18]}, "guest_Voronoi_volume_A3": 16.5, "largest_move_of_the_host_A": 0.07, "guest_Bader_charge_e": -0.85, "segregation_energy_eV": -1.13}}, {"form": "in place of W, 1.4 Å from the plane", "such_places_per_nm2": 4.69, "r²SCAN": {"site_without_the_guest": {"neighbours": "13 W at a mean 2.91 Å", "Voronoi_volume_A3": 16.1}, "guest_to_neighbours_A": {"W": [2.65, 2.65, 2.68, 2.69, 2.7, 2.7, 2.7, 3.06, 3.07, 3.15, 3.15, 3.29, 3.29]}, "guest_Voronoi_volume_A3": 16.1, "largest_move_of_the_host_A": 0.48, "guest_Bader_charge_e": -0.81, "segregation_energy_eV": -1.05}}, {"form": "in place of W, 2.0 Å from the plane", "such_places_per_nm2": 4.69, "r²SCAN": {"site_without_the_guest": {"neighbours": "11 W at a mean 2.90 Å", "Voronoi_volume_A3": 17.3}, "guest_to_neighbours_A": {"W": [2.53, 2.63, 2.68, 2.69, 2.69, 2.82, 3.09, 3.09, 3.1]}, "guest_Voronoi_volume_A3": 17.1, "largest_move_of_the_host_A": 0.09, "guest_Bader_charge_e": -0.75, "segregation_energy_eV": -1.03}}, {"form": "in place of W, 2.1 Å from the plane", "such_places_per_nm2": 4.69, "r²SCAN": {"site_without_the_guest": {"neighbours": "13 W at a mean 2.92 Å", "Voronoi_volume_A3": 16.4}, "guest_to_neighbours_A": {"W": [2.54, 2.61, 2.69, 2.69, 2.69, 2.82, 3.09, 3.1, 3.1]}, "guest_Voronoi_volume_A3": 17.1, "largest_move_of_the_host_A": 0.63, "guest_Bader_charge_e": -0.74, "segregation_energy_eV": -0.99}}, {"form": "interstitial, on the plane", "such_places_per_nm2": 9.39, "r²SCAN": {"nearest_site_of_the_clean_cell_A": 1.35, "guest_to_neighbours_A": {"W": [2.35, 2.53, 2.54, 2.6, 2.61, 2.61, 2.74]}, "guest_Voronoi_volume_A3": 15.5, "largest_move_of_the_host_A": 1.09, "guest_Bader_charge_e": -0.79, "segregation_energy_eV": -0.72}}, {"form": "in place of W, 0.3 Å from the plane (the roomiest site)", "such_places_per_nm2": 4.69, "r²SCAN": {"site_without_the_guest": {"neighbours": "12 W at a mean 3.07 Å", "Voronoi_volume_A3": 19.9}, "guest_to_neighbours_A": {"W": [2.62, 2.8, 2.8, 2.82, 2.84, 3.11, 3.11, 3.21, 3.21, 3.26, 3.27]}, "guest_Voronoi_volume_A3": 19.7, "largest_move_of_the_host_A": 0.06, "guest_Bader_charge_e": -0.43, "segregation_energy_eV": -0.6}}], "lowest_form": {"segregation_energy_eV": {"r²SCAN": -1.51, "PBEsol": -1.42, "RPBE": -1.37}, "agreement": "The methods agree on the sign. In r²SCAN, PBEsol and RPBE the boundary binds the guest. They span 0.14 eV, or 9% of the largest."}, "cohesion": {"method": "The cell is parted at the weakest cut that was found for the clean boundary (others may be as weak) by 13 Å of vacuum, with a dipole correction, and relaxed. The change in the work of separation is the guest's energy on the faces less that in its lowest form at the boundary (Rice and Wang's measure), so a positive one strengthens it and a negative one embrittles it. This is ideal brittle parting, with no plasticity, and it matters only as far as the guest gathers there. r²SCAN relaxed 3 of the potential's forms on the faces.", "lab_check": "This sort passed its lab check, of the sign of a guest's effect on cohesion in metals. Most of those measurements are loose, and the size of the change is unchecked.", "with_the_guest_in_its_lowest_form_on_or_just_under_either_face": {"form": "in place of W, in the outermost plane of a face", "r²SCAN": {"site_without_the_guest": {"neighbours": "5 W at a mean 2.68 Å"}, "guest_to_neighbours_A": {"W": [2.51, 2.56, 2.57, 2.59, 2.85]}, "largest_move_of_the_host_A": 0.06, "guest_Bader_charge_e": -0.82, "change_in_work_function_eV": 0.05, "segregation_energy_eV": -1.74}, "change_in_work_of_separation_eV_per_guest": {"r²SCAN": -0.22, "PBEsol": -0.17, "RPBE": -0.28}, "at_this_coverage": {"r²SCAN": {"J_m2": -0.04, "percent_of_the_clean_work": -0.8}}, "agreement": "The methods agree on the sign. In r²SCAN, PBEsol and RPBE it lowers the work of separation of the boundary. They span 0.11 eV, or 39% of the largest."}, "with_the_guest_left_where_that_cut_finds_it": "the same form"}, "structure": {"about": "The lowest form at the boundary, relaxed in r²SCAN, in Å, from the guest outwards. The boundary is normal to z.", "cell": [[8.963, 0.0, 0.0], [0.0, 9.507, 0.0], [0.0, 0.0, 26.092]], "atoms": "Ru 0.00 0.00 0.00; W 0.00 -1.53 -2.01; W 0.00 -1.60 2.01; W 2.23 0.62 -1.34; W 0.00 2.66 0.22; W -2.23 0.53 1.38; W 2.23 0.53 1.38; W -2.23 0.62 -1.34; W 0.00 1.16 -2.73; W 0.00 1.08 2.78; W 2.21 -2.07 0.29; W -2.22 -2.07 0.29; W 2.23 -0.98 -3.49; W -2.24 -0.98 -3.49; W 2.23 -1.05 3.53; W -2.24 -1.05 3.53; W 0.00 -4.12 -1.35; W 2.23 3.13 2.05; W -2.23 3.13 2.05; W 2.24 3.20 -2.06; W -2.24 3.20 -2.06; W 0.00 -4.20 1.40; W 4.48 0.02 0.00; W 0.00 -0.43 -4.99; W 2.23 -3.59 -2.74; W -2.24 -3.59 -2.74; W 0.00 -0.52 5.02; W 2.24 1.68 -4.26; W -2.25 1.68 -4.26; W -2.24 1.60 4.30; W 2.24 1.60 4.30; W 0.00 3.69 3.54; W 2.24 -3.67 2.80; W -2.24 -3.67 2.80; W 0.00 3.77 -3.50; W 4.48 -1.55 -2.07; W 4.48 -1.61 2.05; W 4.48 2.69 0.32; W 2.23 -4.75 0.00; W -2.24 -4.75 0.00; W 0.00 -3.07 -4.27; W 0.00 -3.15 4.31; W 4.48 1.16 -2.75; W 4.48 1.08 2.81; W 0.00 2.20 -5.74; W 0.00 2.12 5.78; W 4.48 -4.13 -1.35; W 4.48 -4.21 1.39; W 2.24 -2.55 -5.74; W -2.24 -2.55 -5.74; W 4.48 -0.44 -5.01; W 2.24 -2.63 5.78; W -2.24 -2.63 5.78; W 4.48 -0.52 5.03; W 4.48 3.70 3.54; W 4.48 3.78 -3.50; W 2.24 0.09 -6.49; W -2.24 0.09 -6.49; W 4.48 -3.07 -4.27; W 2.24 0.01 6.54; W -2.24 0.01 6.54; W 2.24 4.23 5.03; W -2.24 4.23 5.03; W 4.48 -3.15 4.31; W 2.24 4.32 -5.01; W -2.25 4.32 -5.01; W 0.00 -2.02 -7.25; W 0.00 -2.10 7.29; W 4.48 2.20 -5.75; W 4.48 2.12 5.79; W 0.00 -4.66 -6.49; W 0.00 0.61 -7.99; W 0.00 0.53 8.02; W 2.24 2.73 -7.24; W -2.24 2.73 -7.24; W 2.24 2.65 7.28; W -2.24 2.65 7.28; W 0.00 -4.75 6.54; W 4.48 -2.02 -7.25; W 4.48 -2.10 7.29; W 2.24 -1.51 -8.72; W -2.24 -1.51 -8.72; W 4.48 -4.66 -6.49; W 2.24 -1.59 8.76; W -2.24 -1.59 8.76; W 4.48 0.61 -8.00; W 4.48 0.53 8.02; W 4.48 -4.75 6.54; W 2.24 -4.14 -8.00; W -2.24 -4.14 -8.00; W 0.00 3.24 -8.73; W 0.00 3.16 8.76; W 2.24 -4.23 8.02; W -2.24 -4.23 8.02; W 2.24 1.15 -9.49; W -2.24 1.15 -9.49; W 2.24 1.07 9.53; W -2.24 1.07 9.53; W 0.00 -3.60 -9.49; W 0.00 -3.69 9.53; W 0.00 -0.98 -10.23; W 4.48 3.24 -8.73; W 4.48 3.16 8.76; W 0.00 -1.07 10.30; W 0.00 1.64 10.97; W 4.48 -3.60 -9.49; W 0.00 1.71 -10.98; W 2.24 3.77 -10.23; W -2.24 3.77 -10.23; W 4.48 -3.69 9.53; W 2.24 3.69 10.30; W -2.24 3.69 10.30; W 4.48 -0.98 -10.23; W 4.48 -1.07 10.30; W 2.24 -3.04 -10.97; W -2.24 -3.04 -10.97; W 2.24 -3.11 10.97; W -2.24 -3.11 10.97; W 2.24 -0.44 -11.65; W -2.24 -0.44 -11.65; W 2.24 -0.53 11.69; W -2.24 -0.53 11.69; W 4.48 1.64 10.97; W 4.48 1.71 -10.98; W 0.00 4.31 -11.65; W 0.00 4.22 11.69; W 0.00 -2.58 -12.74; W 0.00 0.09 -13.04; W 2.24 2.18 -12.74; W -2.24 2.18 -12.74; W 4.48 4.31 -11.65; W 4.48 4.22 11.69; W 4.48 -2.58 -12.74; W 4.48 0.09 -13.04; W 2.24 -4.66 -13.04; W -2.24 -4.66 -13.04"}, "run_times": ["relaxations with the learned potential PET-MAD, which propose the guest's sites, 3 runs (128 to 136 atoms): 57 to 122 s each on 16 vCPUs (AMD EPYC).", "r²SCAN relaxation, 16 runs (128 to 137 atoms): 291 to 1,013 s each on 8 vCPUs (AMD EPYC, AMD EPYC 9755, Intel Xeon).", "r²SCAN single point, with a search for lower electronic states, in the DFT code, 10 runs (128 to 137 atoms): 727 to 2,229 s each on 16 vCPUs (AMD EPYC, Intel Xeon).", "PBEsol stresses of the perfect crystal, for its lattice, in the DFT code (1 atoms): 4 s on 16 vCPUs (AMD EPYC).", "PBEsol single point, with a search for lower electronic states, in the DFT code, 4 runs (128 to 136 atoms): 153 to 573 s each on 16 vCPUs (AMD EPYC, Intel Xeon, Intel Xeon 6975P-C).", "RPBE stresses of the perfect crystal, for its lattice, in the DFT code (1 atoms): 5 s on 16 vCPUs (AMD EPYC).", "RPBE single point, with a search for lower electronic states, in the DFT code, 4 runs (128 to 136 atoms): 200 to 1,055 s each on 16 vCPUs (Intel Xeon).", "r²SCAN relaxation (136 atoms): 18 s on one H100.", "r²SCAN relaxation, 4 runs (136 to 137 atoms): 272 to 405 s each on 16 vCPUs (AMD EPYC, Intel Xeon).", "r²SCAN single point, with a search for lower electronic states, in the DFT code, 2 runs (136 atoms): 94 to 102 s each on one H100.", "r²SCAN single point, with a search for lower electronic states, in the DFT code, in which at least one calculation stopped for want of memory: 179 s on 16 vCPUs (Intel Xeon).", "PBEsol single point, with a search for lower electronic states, in the DFT code, 2 runs (136 atoms): 32 to 40 s each on one H100.", "RPBE single point, with a search for lower electronic states, in the DFT code, 2 runs (136 atoms): 31 to 35 s each on one H100."]}